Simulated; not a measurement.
{"material": "YC2", "structure_type": "space group I4/mmm", "space_group": "I4/mmm (139)", "method": "Plane-wave PAW DFT, on a perfect, fully ordered crystal. r²SCAN, PBEsol and RPBE each relaxed it at 0 K within its space group, and searched its primitive cell for a lower electronic or magnetic state. Each keeps its own lattice. The main method is r²SCAN, whose lattice and moments any further method takes, with no such search. Spin–orbit coupling is left out unless it's named. The values are thermal means at 295 K over the interpolated bands' Fermi surface, of both spins. ρλ is the resistivity times the mean free path if every state has the same path, and at equal specularity and reflection a lower one usually means that walls and grain boundaries cost less. Its mean is that of the mean conductivity. The ballistic conductance is per area of the named plane. Sheets are counted in the double-zone scheme where the space group sticks bands together. These values have no lab check of their own.", "conventional_cell_by_method": {"r²SCAN": {"a_A": 3.6763, "c_A": 6.1843}, "PBEsol": {"a_A": 3.6241, "c_A": 6.1499}, "RPBE": {"a_A": 3.7168, "c_A": 6.2232}}, "primitive_cell_in_r²SCAN": {"vectors_A": [[-1.8381, 1.8381, 3.0921], [1.8381, -1.8381, 3.0921], [1.8381, 1.8381, -3.0921]], "fractional_sites": [["Y", 0.0, 0.0, 0.0], ["C", 0.3955, 0.3955, 0.0], ["C", 0.6045, 0.6045, 0.0]]}, "by_method": {"r²SCAN": {"rho_lambda_1e-16_ohm_m2": {"along a": 12.6, "along c": 8.14, "mean": 10.6}, "ballistic_conductance_1e15_S_m2": {"(001)": 0.823, "(100)": 0.657, "(110)": 0.606, "(101)": 0.709, "(111)": 0.647, "mean over all planes": 0.704}, "area_of_both_spins_per_A2": 28.7, "mean_speed_1e5_m_s": 10.6, "states_per_eV_and_atom": 0.247}, "PBEsol": {"rho_lambda_1e-16_ohm_m2": {"along a": 11.7, "along c": 8.09, "mean": 10.2}, "ballistic_conductance_1e15_S_m2": {"(001)": 0.839, "(100)": 0.698, "(110)": 0.647, "(101)": 0.742, "(111)": 0.683, "mean over all planes": 0.737}, "area_of_both_spins_per_A2": 30.0, "mean_speed_1e5_m_s": 10.4, "states_per_eV_and_atom": 0.252}, "RPBE": {"rho_lambda_1e-16_ohm_m2": {"along a": 12.7, "along c": 8.26, "mean": 10.8}, "ballistic_conductance_1e15_S_m2": {"(001)": 0.813, "(100)": 0.651, "(110)": 0.601, "(101)": 0.702, "(111)": 0.642, "mean over all planes": 0.698}, "area_of_both_spins_per_A2": 28.4, "mean_speed_1e5_m_s": 9.93, "states_per_eV_and_atom": 0.267}, "r²SCAN with spin–orbit coupling": {"rho_lambda_1e-16_ohm_m2": {"along a": 12.6, "along c": 8.18, "mean": 10.7}, "ballistic_conductance_1e15_S_m2": {"(001)": 0.82, "(100)": 0.656, "(110)": 0.604, "(101)": 0.707, "(111)": 0.646, "mean over all planes": 0.702}, "area_of_both_spins_per_A2": 28.6, "mean_speed_1e5_m_s": 10.5, "states_per_eV_and_atom": 0.247}, "LAK": {"rho_lambda_1e-16_ohm_m2": {"along a": 12.7, "along c": 8.12, "mean": 10.7}, "ballistic_conductance_1e15_S_m2": {"(001)": 0.824, "(100)": 0.652, "(110)": 0.601, "(101)": 0.705, "(111)": 0.643, "mean over all planes": 0.701}, "area_of_both_spins_per_A2": 28.6, "mean_speed_1e5_m_s": 10.5, "states_per_eV_and_atom": 0.248}, "TASK": {"rho_lambda_1e-16_ohm_m2": {"along a": 13.7, "along c": 8.0, "mean": 11.1}, "ballistic_conductance_1e15_S_m2": {"(001)": 0.824, "(100)": 0.619, "(110)": 0.565, "(101)": 0.68, "(111)": 0.614, "mean over all planes": 0.679}, "area_of_both_spins_per_A2": 27.7, "mean_speed_1e5_m_s": 11.4, "states_per_eV_and_atom": 0.222}, "HSE06": {"rho_lambda_1e-16_ohm_m2": {"along a": 12.7, "along c": 8.18, "mean": 10.7}, "ballistic_conductance_1e15_S_m2": {"(001)": 0.819, "(100)": 0.649, "(110)": 0.601, "(101)": 0.702, "(111)": 0.642, "mean over all planes": 0.698}, "area_of_both_spins_per_A2": 28.5, "mean_speed_1e5_m_s": 11.7, "states_per_eV_and_atom": 0.222}}, "mean_rho_lambda": {"range_across_methods_as_percent_of_their_mean": 8.2, "over_copper's_in_the_same_functional": {"r²SCAN": 1.62, "PBEsol": 1.56, "RPBE": 1.55, "r²SCAN with spin–orbit coupling": 1.62, "LAK": 1.62, "TASK": 1.68, "HSE06": 1.63}}, "sheets_in_r²SCAN_at_0_K_with_at_least_1_percent_of_the_area": [{"copies": 1, "form": "open", "percent_of_the_area": 76.0, "mean_speed_1e5_m_s": 11.4}, {"copies": 1, "form": "closed, around electrons", "percent_of_the_area": 11.0, "mean_speed_1e5_m_s": 6.78}, {"copies": 1, "form": "closed, around electrons", "percent_of_the_area": 8.2, "mean_speed_1e5_m_s": 7.16}, {"copies": 2, "form": "closed, around electrons", "percent_of_the_area": 4.9, "mean_speed_1e5_m_s": 11.5}], "percent_of_the_projected_states_within_0.1_eV_of_the_Fermi_level_in_r²SCAN": {"Y d": 55, "C s": 3, "C p": 41}, "run_times": ["r²SCAN relaxation of the crystal, with a search for lower electronic states, in the DFT code (3 atoms): 170 s on 32 vCPUs (AMD EPYC 9755).", "PBEsol relaxation of the crystal, with a search for lower electronic states, in the DFT code (3 atoms): 194 s on 32 vCPUs (Intel Xeon).", "RPBE relaxation of the crystal, with a search for lower electronic states, in the DFT code (3 atoms): 100 s on 32 vCPUs (AMD EPYC 9755).", "r²SCAN Fermi surface, in the DFT code (3 atoms): 22 s on 16 vCPUs (Intel Xeon 6975P-C).", "PBEsol Fermi surface, in the DFT code (3 atoms): 8 s on 16 vCPUs (Intel Xeon 6975P-C).", "RPBE Fermi surface, in the DFT code (3 atoms): 9 s on 16 vCPUs (Intel Xeon 6975P-C).", "r²SCAN with spin–orbit coupling Fermi surface, in the DFT code (3 atoms): 34 s on 16 vCPUs (Intel Xeon Platinum 8488C).", "LAK Fermi surface, in the DFT code (3 atoms): 11 s on 16 vCPUs (Intel Xeon 6975P-C).", "TASK Fermi surface, in the DFT code (3 atoms): 14 s on 16 vCPUs (Intel Xeon Platinum 8488C).", "HSE06 Fermi surface, in the DFT code (3 atoms): 41 s on 16 vCPUs (AMD EPYC 9755)."]}